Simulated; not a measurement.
{"subject": "Diffusion of B as an interstitial along the coincidence interface of tetragonal MoSi2(110) with Si-terminated 3C-SiC(111)", "series": ["Interstitials diffusing along the coincidence interface of tetragonal MoSi2(110) with Si-terminated 3C-SiC(111), in which the moving element changes", "Diffusion of B as an interstitial along interfaces of MoSi2 (C11b), in which the liner or cap changes"], "method": "Plane-wave PAW r²SCAN, at a cutoff of 450 eV, with no spin–orbit coupling, zero-point energy, tunnelling or entropy. The periodic cell has 144 sites and one defect, 9.0 Å from its images. Its size is fixed, as are the atoms at its second interface, 13.5 Å away through the MoSi2 and 10.5 Å on the other side. The perfect crystal's cell has 81 sites, and meshes that are about as dense. The perfect crystal's lowest form was also relaxed in r²SCAN in a cell of 432 sites. That changes its lowest energy by -0.38 eV in r²SCAN, -0.33 eV in PBEsol and -0.31 eV in RPBE, and the segregation energies count from there. The perfect crystal's barriers are still the smaller cell's. A learned potential proposed the defect's forms and the hops between them, some of several atoms at once, from 4.5 Å into the MoSi2, where heights are negative, to 1.0 Å beyond the interface. The guest wasn't tried on the sites of the SiC or inside that, where it may lie lower. An optimiser of ours then relaxed on r²SCAN's forces the forms that might be lowest, and the forms and saddles of the lowest routes, aiming at 0.03 eV/Å, on 6 k-points and with a Gaussian smearing of 0.25 eV. Those runs had no spin. Hops in which atoms pass from site to site in a ring round the cell, or that take an antisite about half its width from the rest of the defect, were left out. Each relaxed hop was traced from end to end, in steps that move no atom by more than about 1 Å, so a short one may have no points but its ends and its top. No frequencies were calculated. Each energy is a single point on 35 k-points, with a search for lower electronic states, extrapolated from a smearing of 0.15 eV. There the program solves a few k-points and interpolates to the rest, and the search's trials take a coarser mesh. The other methods are such single points on r²SCAN's deciding structures, on 35 k-points, scaled to their own volume of MoSi2: PBEsol (390 eV, lengths × 0.9978) and RPBE (390 eV, lengths × 1.0101). Lengths, charges and moments are r²SCAN's. A route is a chain of hops that carries B on without end, at least partly along the named direction, and its migration barrier is its highest point over that defect's lowest form. Each migration barrier counts from the lowest state in its own cell, so where the interface binds the mover it can have a higher one than the crystal and still carry more.", "known_errors": "In random cases without a gap, a second search, twice as hard and on another potential, changed the easiest direction's value by 0.03 eV on average (2% of the mean value), and by over 0.1 eV in 4 of 32, and the other direction's by 0.02 eV on average (1% of the mean value), and by over 0.1 eV in 3 of 32. In tests, mostly of metals' grain boundaries, a new search in a cell of about twice the area changed the easiest direction's value by 0.15 eV on average (8% of the mean value), and by over 0.1 eV in 7 of 12, and the other direction's by 0.13 eV on average (6% of the mean value), and by over 0.1 eV in 3 of 11. One ordered boundary or interface at 0 K isn't a real one, which is more disordered and has many routes. In MoSi2 and WSi2 a defect's energy can converge slowly with the cell's size. So a weak binding's sign may differ at a lower coverage. ", "lab_check": "This sort missed its lab check, of activation energies along wires' interfaces. Differences between liners or caps were off by 0.39 eV, or 128% of their measured size. Real liners and caps are often amorphous, and ours are crystals.", "clean_interface": {"method": "r²SCAN", "surface_cells_of_wire_and_partner": [4, 9], "angle_between_their_shortest_lattice_vectors_deg": 0.1, "wire_strain_percent": 0, "partner_principal_strains_percent": [-2.0, -2.3], "wire_thickness_A": 13.5, "partner_thickness_A": 10.5, "wire_atoms_in_a_full_layer": 12, "wire_atoms_added_at_the_interface": 0, "wires_outer_layers": [{"atoms": 12, "spacing_from_the_partners_first_layer_A": 2.42}], "pairs_across_the_interface": {"Mo-C": {"shortest_A": 3.04}, "Mo-Si": {"shortest_A": 2.52, "within_3.18_A": {"pairs_per_nm2": 9.9, "mean_A": 2.78}}, "Si-C": {"shortest_A": 3.09}, "Si-Si": {"shortest_A": 2.34, "within_2.66_A": {"pairs_per_nm2": 2.8, "mean_A": 2.4}}}, "work_of_separation_J_m2": 3.28, "work_of_parting_one_layer_within_the_wire_J_m2": 4.05, "found_by": "learned potentials' searches over translations and the number of the wire's formula units, with the lowest forms relaxed in r²SCAN. The orientation and termination were chosen, and the interface was kept sharp."}, "in_the_perfect_crystal": [{"defect": "B as an interstitial", "searched": {"PET-MAD": {"starts": 30, "forms": 3, "paths": 15}, "r²SCAN": {"forms": 2, "paths": 1, "further_tops_looked_at": 1}}, "forms": [{"form": "A", "B": {"neighbours_A": {"Si": [1.99, 1.99, 1.99, 1.99], "Mo": [2.48, 2.49, 2.49, 2.49]}, "next_atom_beyond_those_A": 3.63, "Voronoi_volume_A3": 8.9, "Bader_charge_e": -2.36}, "over_the_lowest_form_eV": {"r²SCAN": 0.0}}, {"form": "B", "B": {"neighbours_A": {"Mo": [1.91, 1.91], "Si": [2.11, 2.11, 2.11, 2.11]}, "next_atom_beyond_those_A": 3.11, "Voronoi_volume_A3": 8.6, "Bader_charge_e": -1.7}, "over_the_lowest_form_eV": {"r²SCAN": 1.64}}], "main_hops": [{"hop": 1, "between_forms": ["A", "B"], "atoms_that_move_A": [["B", 1.95]], "B_at_the_top": {"neighbours_A": {"Si": [1.96, 1.96, 2.49, 2.5, 2.53, 2.54], "Mo": [2.02, 2.02]}, "next_atom_beyond_those_A": 3.51, "Voronoi_volume_A3": 9.0, "Bader_charge_e": -1.57}, "top_over_its_two_ends_eV": {"r²SCAN": [2.15, 0.51]}, "top_over_the_lowest_form_eV": {"r²SCAN": 2.15}}], "lowest_route_in_any_direction": {"hops_in_a_repeat": 4, "repeat_A": 7.82, "highest_hop": 1, "migration_barrier_eV": {"r²SCAN": 2.15, "PBEsol": 1.95, "RPBE": 1.8}}}], "at_the_interface": [{"defect": "B as an interstitial", "searched": {"PET-MAD": {"starts": 224, "forms": 45, "paths": 505}, "r²SCAN": {"forms": 25, "paths": 13, "further_tops_looked_at": 26}}, "forms": [{"form": "A", "B": {"height_A": -2.37, "neighbours_A": {"Si": [1.98, 1.98, 2.04, 2.04], "Mo": [2.4, 2.43, 2.45, 2.52]}, "next_atom_beyond_those_A": 3.6, "Voronoi_volume_A3": 8.9, "Bader_charge_e": -2.18}, "over_the_lowest_form_eV": {"r²SCAN": 0.0}}, {"form": "B", "B": {"height_A": -0.46, "neighbours_A": {"Si": [1.87, 1.87, 1.96]}, "next_atom_beyond_those_A": 2.29, "Voronoi_volume_A3": 10.5, "Bader_charge_e": -2.27}, "over_the_lowest_form_eV": {"r²SCAN": 0.02}}, {"form": "C", "B": {"height_A": -2.25, "neighbours_A": {"Si": [2.0, 2.02, 2.03, 2.03], "Mo": [2.4, 2.41, 2.52, 2.56]}, "next_atom_beyond_those_A": 3.61, "Voronoi_volume_A3": 9.0}, "over_the_lowest_form_eV": {"r²SCAN": 0.04}}, {"form": "D", "B": {"height_A": -0.45, "neighbours_A": {"Si": [1.86, 1.87, 1.89]}, "next_atom_beyond_those_A": 2.39, "Voronoi_volume_A3": 10.9, "Bader_charge_e": -2.33}, "over_the_lowest_form_eV": {"r²SCAN": 0.17}}, {"form": "E", "B": {"height_A": -0.26, "neighbours_A": {"Si": [1.88, 1.92, 1.97]}, "next_atom_beyond_those_A": 2.42, "Voronoi_volume_A3": 10.1, "Bader_charge_e": -2.31}, "over_the_lowest_form_eV": {"r²SCAN": 0.19}}, {"form": "F", "B": {"height_A": 0.15, "neighbours_A": {"C": [1.69], "Si": [2.01, 2.04, 2.08, 2.2, 2.25]}, "next_atom_beyond_those_A": 2.49, "Voronoi_volume_A3": 9.0, "Bader_charge_e": -1.09}, "over_the_lowest_form_eV": {"r²SCAN": 0.2}}, {"form": "G", "B": {"height_A": -0.42, "neighbours_A": {"Si": [1.86, 1.9, 1.91]}, "next_atom_beyond_those_A": 2.37, "Voronoi_volume_A3": 10.4, "Bader_charge_e": -2.31}, "over_the_lowest_form_eV": {"r²SCAN": 0.27}}, {"form": "H", "B": {"height_A": 0.03, "neighbours_A": {"C": [1.78], "Si": [1.99, 2.01, 2.02]}, "next_atom_beyond_those_A": 2.33, "Voronoi_volume_A3": 9.2, "Bader_charge_e": -1.36}, "over_the_lowest_form_eV": {"r²SCAN": 0.41}}, {"form": "I", "B": {"height_A": -0.06, "neighbours_A": {"C": [1.88], "Si": [1.95, 1.97, 2.06, 2.31], "Mo": [2.28]}, "next_atom_beyond_those_A": 2.67, "Voronoi_volume_A3": 9.6, "Bader_charge_e": -1.42}, "over_the_lowest_form_eV": {"r²SCAN": 0.46}}, {"form": "J", "B": {"height_A": -0.15, "neighbours_A": {"Si": [1.91, 1.95, 1.98]}, "next_atom_beyond_those_A": 2.4, "Voronoi_volume_A3": 9.9, "Bader_charge_e": -2.17}, "over_the_lowest_form_eV": {"r²SCAN": 0.59}}, {"form": "K", "B": {"height_A": 0.46, "neighbours_A": {"C": [1.55], "Si": [1.95, 2.07, 2.11, 2.14], "Mo": [2.03]}, "next_atom_beyond_those_A": 2.96, "Voronoi_volume_A3": 9.0, "Bader_charge_e": -0.68}, "over_the_lowest_form_eV": {"r²SCAN": 0.77}}, {"form": "L", "B": {"height_A": -0.37, "neighbours_A": {"Si": [1.87, 1.88, 1.89]}, "next_atom_beyond_those_A": 2.42, "Voronoi_volume_A3": 11.1, "Bader_charge_e": -2.23}, "over_the_lowest_form_eV": {"r²SCAN": 0.93}}], "main_hops": [{"hop": 1, "between_forms": ["I", "L"], "atoms_that_move_A": [["B", 2.09]], "B_at_the_top": {"height_A": -0.37, "neighbours_A": {"Si": [1.87, 1.88, 1.89]}, "next_atom_beyond_those_A": 2.42, "Voronoi_volume_A3": 11.1, "Bader_charge_e": -2.23}, "top": "Its higher end, as no barrier was found between the two.", "top_over_its_two_ends_eV": {"r²SCAN": [0.47, 0.0]}, "top_over_the_lowest_form_eV": {"r²SCAN": 0.93}}, {"hop": 2, "between_forms": ["J", "K"], "atoms_that_move_A": [["B", 1.54]], "B_at_the_top": {"height_A": 0.1, "neighbours_A": {"Si": [1.92, 1.99, 2.17, 2.28], "Mo": [2.05], "C": [2.08]}, "next_atom_beyond_those_A": 2.72, "Voronoi_volume_A3": 9.8, "Bader_charge_e": -1.49}, "top_over_its_two_ends_eV": {"r²SCAN": [0.81, 0.63]}, "top_over_the_lowest_form_eV": {"r²SCAN": 1.39}}, {"hop": 3, "between_forms": ["D", "J"], "atoms_that_move_A": [["B", 2.32]], "B_at_the_top": {"height_A": -0.22, "neighbours_A": {"Si": [1.92, 1.93, 2.19], "Mo": [2.03]}, "next_atom_beyond_those_A": 2.46, "Voronoi_volume_A3": 10.4, "Bader_charge_e": -1.51}, "top_over_its_two_ends_eV": {"r²SCAN": [1.53, 1.11]}, "top_over_the_lowest_form_eV": {"r²SCAN": 1.7}}, {"hop": 4, "between_forms": ["L", "E"], "atoms_that_move_A": [["B", 2.32]], "B_at_the_top": {"height_A": -0.33, "neighbours_A": {"Si": [1.9, 1.92], "Mo": [2.02]}, "next_atom_beyond_those_A": 2.34, "Voronoi_volume_A3": 10.8, "Bader_charge_e": -1.52}, "top_over_its_two_ends_eV": {"r²SCAN": [0.88, 1.63]}, "top_over_the_lowest_form_eV": {"r²SCAN": 1.81}}, {"hop": 5, "between_forms": ["G", "F"], "atoms_that_move_A": [["B", 2.12]], "B_at_the_top": {"height_A": -0.03, "neighbours_A": {"Si": [1.88, 1.97], "Mo": [1.95]}, "next_atom_beyond_those_A": 2.25, "Voronoi_volume_A3": 10.0, "Bader_charge_e": -1.45}, "top_over_its_two_ends_eV": {"r²SCAN": [1.58, 1.66]}, "top_over_the_lowest_form_eV": {"r²SCAN": 1.86}}, {"hop": 6, "between_forms": ["D", "I"], "atoms_that_move_A": [["B", 3.64]], "B_at_the_top": {"height_A": -0.2, "neighbours_A": {"Si": [1.95, 2.15, 2.23, 2.31, 2.37], "Mo": [2.05]}, "next_atom_beyond_those_A": 2.52, "Voronoi_volume_A3": 9.8, "Bader_charge_e": -1.35}, "top_over_its_two_ends_eV": {"r²SCAN": [1.76, 1.46]}, "top_over_the_lowest_form_eV": {"r²SCAN": 1.93}}, {"hop": 7, "between_forms": ["B", "F"], "atoms_that_move_A": [["B", 2.22]], "B_at_the_top": {"height_A": -0.25, "neighbours_A": {"Si": [1.91, 1.91, 2.2], "Mo": [2.0]}, "next_atom_beyond_those_A": 2.61, "Voronoi_volume_A3": 10.6, "Bader_charge_e": -1.55}, "top_over_its_two_ends_eV": {"r²SCAN": [2.0, 1.83]}, "top_over_the_lowest_form_eV": {"r²SCAN": 2.02}}, {"hop": 8, "between_forms": ["L", "H"], "atoms_that_move_A": [["B", 2.03]], "B_at_the_top": {"height_A": 0.07, "neighbours_A": {"C": [1.69], "Si": [1.92, 1.96]}, "next_atom_beyond_those_A": 2.26, "Voronoi_volume_A3": 9.7, "Bader_charge_e": -0.71}, "top_over_its_two_ends_eV": {"r²SCAN": [1.1, 1.62]}, "top_over_the_lowest_form_eV": {"r²SCAN": 2.03}}], "lowest_route_along_[-111]": {"hops_in_a_repeat": 6, "repeat_A": {"[-111]": 9.04, "the normal to [-111]": 0.0}, "highest_hop": 6, "migration_barrier_eV": {"r²SCAN": 1.93, "PBEsol": 1.75, "RPBE": 1.65}}, "lowest_route_along_the_normal_to_[-111]": {"hops_in_a_repeat": 6, "repeat_A": {"[-111]": 4.5, "the normal to [-111]": 7.84}, "highest_hop": 8, "migration_barrier_eV": {"r²SCAN": 2.03, "PBEsol": 2.04, "RPBE": 1.81}}}], "result": {"in the perfect crystal": {"migration_barrier_eV": {"r²SCAN": 2.15, "PBEsol": 1.95, "RPBE": 1.8}}, "along [-111]": {"migration_barrier_eV": {"r²SCAN": 1.93, "PBEsol": 1.75, "RPBE": 1.65}}, "along the normal to [-111]": {"migration_barrier_eV": {"r²SCAN": 2.03, "PBEsol": 2.04, "RPBE": 1.81}}, "segregation_energy_eV_negative_if_bound": {"r²SCAN": -1.5, "PBEsol": -1.39, "RPBE": -1.4}, "easiest_top_over_the_lowest_state_in_the_perfect_crystal_eV": {"r²SCAN": 0.43, "PBEsol": 0.37, "RPBE": 0.25}, "easiest_direction_less_the_perfect_crystal_eV": {"r²SCAN": -0.22, "PBEsol": -0.19, "RPBE": -0.15}, "agreement": "The methods agree on the sign. In r²SCAN, PBEsol and RPBE the migration barrier is lower along the interface. They span 0.07 eV, or 32% of the largest.", "with_the_segregation_energy_counted": {"about": "That difference plus the segregation energy is the change in the activation energy of the flux that this defect carries, while it's dilute and in equilibrium with the perfect crystal. A strongly bound one soon fills its sites, and then gains less. Another defect may carry more.", "easiest_direction_less_the_perfect_crystal_eV": {"r²SCAN": -1.73, "PBEsol": -1.58, "RPBE": -1.55}, "agreement": "The methods agree on the sign. In r²SCAN, PBEsol and RPBE that flux has a lower activation energy along the interface. They span 0.18 eV, or 10% of the largest."}, "log10_rates": {"about": "The common logarithm of (kT/h) exp(−E/kT), per second, with that migration barrier as E. The prefactor is assumed, and entropies and correlation are left out, so it may be off by a few powers of ten. It's for a defect that is already there.", "at_100_C": {"easiest direction": {"r²SCAN": -13.2, "PBEsol": -10.7, "RPBE": -9.4, "spread": 3.8}, "perfect crystal": {"r²SCAN": -16.1, "PBEsol": -13.4, "RPBE": -11.4, "spread": 4.7}}, "at_400_C": {"easiest direction": {"r²SCAN": -1.3, "PBEsol": 0.0, "RPBE": 0.8, "spread": 2.1}, "perfect crystal": {"r²SCAN": -2.9, "PBEsol": -1.5, "RPBE": -0.3, "spread": 2.6}}}}, "structures": {"of": "B as an interstitial, at the interface, relaxed in r²SCAN", "cell_A": [[9.0347, 0.0, 0.0], [4.4959, 7.8367, 0.0], [-0.4958, 0.0552, 24.0466]], "interface_at_z_A": 12.02, "symbols": "Mo Si Si Mo Si Si Mo Si Si Mo Si Si Si Si Si Si Si Si Si Si Si C C C C C C C C C Mo Si Si Mo Si Si Mo Si Si Mo Si Si Mo Si Si Mo Si Si Mo Si Si Mo Si Si Mo Si Si Mo Si Si Mo Si Si Mo Si Si Mo Si Si Mo Si Si Mo Si Si Mo Si Si Mo Si Si Mo Si Si Mo Si Si Mo Si Si Si Si Si Si Si Si Si Si Si C C C C C C C C C Si Si Si Si Si Si Si Si Si C C C C C C C C C Si Si Si Si Si Si Si Si Si C C C C C C C C C B", "lowest_form_A": [[0.6, 0.37, 23.58], [2.88, 1.68, 23.28], [9.58, 2.96, 23.5], [5.13, 0.35, 23.55], [7.33, 1.66, 23.64], [5.14, 2.99, 23.62], [2.84, 4.3, 23.55], [5.07, 5.56, 23.64], [11.91, 6.91, 23.2], [7.38, 4.29, 23.73], [9.64, 5.6, 23.67], [7.32, 6.86, 23.5], [4.45, 2.6, 20.82], [7.48, 7.83, 20.81], [5.95, 5.2, 20.93], [1.46, 2.62, 20.82], [4.48, 7.85, 20.84], [2.94, 5.21, 20.77], [7.46, 2.6, 20.94], [10.46, 7.82, 20.77], [8.96, 5.22, 20.91], [2.94, 1.72, 21.39], [5.98, 6.99, 21.56], [4.38, 4.33, 21.5], [9.02, 1.74, 21.56], [11.99, 6.96, 21.32], [10.52, 4.35, 21.49], [5.92, 1.68, 21.5], [8.99, 6.99, 21.49], [7.46, 4.34, 21.49], [6.72, 6.21, 1.8], [8.98, 7.54, 1.72], [2.2, 0.98, 1.69], [11.24, 6.22, 1.8], [4.47, 7.53, 1.7], [6.72, 0.96, 1.76], [4.46, 2.29, 1.77], [6.73, 3.6, 1.81], [4.43, 4.91, 1.75], [8.99, 2.29, 1.81], [2.23, 3.6, 1.72], [8.98, 4.91, 1.81], [7.85, 4.28, 4.05], [10.13, 5.6, 4.01], [7.83, 6.88, 4.0], [3.33, 4.27, 4.03], [5.59, 5.59, 3.99], [12.35, 6.89, 4.02], [5.6, 0.36, 4.03], [7.87, 1.67, 4.02], [5.58, 2.96, 3.99], [1.08, 0.36, 4.03], [3.34, 1.67, 3.99], [10.1, 2.96, 4.01], [8.98, 2.34, 6.29], [2.2, 3.67, 6.26], [8.97, 4.94, 6.27], [4.46, 2.34, 6.25], [6.73, 3.65, 6.27], [4.44, 4.96, 6.26], [11.23, 6.27, 6.29], [4.46, 7.57, 6.3], [6.71, 1.03, 6.29], [6.71, 6.26, 6.27], [8.99, 7.58, 6.25], [2.18, 1.01, 6.24], [1.11, 0.41, 8.56], [3.26, 1.9, 8.34], [10.06, 3.03, 8.58], [5.56, 0.39, 8.53], [7.87, 1.7, 8.55], [5.59, 3.02, 8.5], [3.32, 4.35, 8.5], [5.59, 5.64, 8.55], [12.34, 6.96, 8.59], [7.84, 4.31, 8.54], [10.13, 5.63, 8.61], [7.88, 6.74, 8.39], [6.74, 6.37, 10.76], [9.14, 7.62, 11.06], [2.03, 1.16, 11.07], [11.25, 6.27, 10.77], [4.42, 7.6, 11.06], [6.74, 1.1, 10.75], [4.43, 2.33, 10.59], [6.68, 3.7, 10.79], [4.46, 4.99, 10.75], [8.94, 2.43, 10.8], [2.21, 3.7, 10.77], [8.97, 5.01, 10.97], [8.97, 5.13, 13.32], [7.55, 2.54, 13.24], [10.5, 7.71, 13.28], [6.02, 5.21, 13.23], [4.46, 2.53, 13.12], [7.43, 7.72, 13.24], [2.91, 5.19, 13.21], [1.37, 2.52, 13.28], [4.45, 7.75, 13.39], [7.47, 4.27, 13.94], [5.99, 1.66, 13.83], [8.96, 6.88, 13.92], [4.47, 4.3, 13.79], [2.95, 1.67, 13.84], [5.96, 6.9, 14.0], [10.48, 4.27, 13.92], [8.97, 1.65, 14.02], [11.98, 6.88, 14.0], [8.96, 6.91, 15.81], [7.47, 4.3, 15.82], [5.98, 1.69, 15.76], [5.96, 6.91, 15.86], [4.47, 4.31, 15.74], [2.95, 1.68, 15.75], [11.98, 6.91, 15.86], [10.48, 4.29, 15.8], [8.98, 1.68, 15.86], [7.47, 6.03, 16.47], [5.96, 3.43, 16.42], [4.46, 0.82, 16.39], [4.46, 6.03, 16.45], [2.96, 3.43, 16.39], [1.47, 0.83, 16.45], [10.46, 6.03, 16.44], [8.97, 3.44, 16.47], [7.47, 0.82, 16.46], [4.46, 0.84, 18.28], [7.46, 6.04, 18.36], [5.96, 3.45, 18.34], [1.47, 0.84, 18.32], [4.46, 6.06, 18.33], [2.96, 3.45, 18.28], [7.48, 0.84, 18.33], [10.46, 6.05, 18.31], [8.96, 3.46, 18.36], [7.46, 7.8, 18.94], [5.94, 5.19, 19.01], [4.46, 2.58, 18.94], [4.46, 7.81, 18.95], [2.94, 5.18, 18.9], [1.44, 2.59, 18.94], [10.46, 7.8, 18.91], [8.98, 5.2, 19.01], [7.46, 2.57, 19.01], [7.8, 8.26, 9.66]], "top_of_the_easiest_route_A": [[0.6, 0.37, 23.58], [2.88, 1.68, 23.28], [9.58, 2.96, 23.5], [5.13, 0.35, 23.55], [7.33, 1.66, 23.64], [5.14, 2.99, 23.62], [2.84, 4.3, 23.55], [5.07, 5.56, 23.64], [11.91, 6.91, 23.2], [7.38, 4.29, 23.73], [9.64, 5.6, 23.67], [7.32, 6.86, 23.5], [4.45, 2.6, 20.82], [7.48, 7.83, 20.81], [5.95, 5.2, 20.93], [1.46, 2.62, 20.82], [4.48, 7.85, 20.84], [2.94, 5.21, 20.77], [7.46, 2.6, 20.94], [10.46, 7.82, 20.77], [8.96, 5.22, 20.91], [2.94, 1.72, 21.39], [5.98, 6.99, 21.56], [4.38, 4.33, 21.5], [9.02, 1.74, 21.56], [11.99, 6.96, 21.32], [10.52, 4.35, 21.49], [5.92, 1.68, 21.5], [8.99, 6.99, 21.49], [7.46, 4.34, 21.49], [6.72, 6.18, 1.8], [8.99, 7.51, 1.72], [2.2, 0.95, 1.69], [11.25, 6.19, 1.79], [4.48, 7.5, 1.7], [6.72, 0.93, 1.76], [4.47, 2.26, 1.77], [6.74, 3.57, 1.81], [4.43, 4.88, 1.76], [8.99, 2.26, 1.8], [2.23, 3.57, 1.72], [8.99, 4.88, 1.81], [7.86, 4.22, 4.04], [10.13, 5.54, 4.0], [7.84, 6.83, 4.0], [3.34, 4.22, 4.02], [5.6, 5.53, 4.0], [12.36, 6.83, 4.01], [5.61, 0.3, 4.01], [7.88, 1.61, 4.01], [5.58, 2.9, 4.0], [1.09, 0.3, 4.02], [3.35, 1.61, 3.99], [10.11, 2.91, 4.01], [8.99, 2.25, 6.28], [2.21, 3.57, 6.27], [8.98, 4.86, 6.27], [4.47, 2.25, 6.25], [6.75, 3.57, 6.27], [4.45, 4.86, 6.26], [11.24, 6.18, 6.26], [4.47, 7.49, 6.28], [6.74, 0.95, 6.25], [6.72, 6.18, 6.26], [8.99, 7.49, 6.24], [2.2, 0.95, 6.25], [1.07, 0.29, 8.55], [3.33, 1.61, 8.48], [10.1, 2.89, 8.59], [5.62, 0.31, 8.47], [7.88, 1.62, 8.55], [5.62, 2.93, 8.45], [3.32, 4.22, 8.47], [5.59, 5.52, 8.53], [12.36, 6.82, 8.55], [7.87, 4.21, 8.52], [10.13, 5.5, 8.54], [7.8, 6.82, 8.45], [6.71, 6.14, 10.73], [8.99, 7.14, 10.49], [2.26, 0.92, 10.79], [11.26, 6.13, 10.71], [4.47, 7.43, 10.88], [6.66, 0.94, 10.76], [4.47, 2.35, 10.57], [6.71, 3.58, 10.78], [4.46, 4.88, 10.72], [8.99, 2.23, 10.88], [2.24, 3.56, 10.81], [8.98, 4.8, 11.01], [8.98, 5.18, 13.35], [7.5, 2.62, 13.29], [10.41, 7.84, 13.32], [6.03, 5.28, 13.2], [4.46, 2.6, 13.18], [7.52, 7.83, 13.27], [2.92, 5.25, 13.18], [1.42, 2.61, 13.27], [4.47, 7.86, 13.31], [7.46, 4.34, 13.96], [5.98, 1.77, 13.92], [8.96, 6.9, 14.0], [4.47, 4.38, 13.8], [2.95, 1.76, 13.9], [5.98, 6.99, 13.93], [10.5, 4.34, 13.94], [8.98, 1.74, 13.98], [11.97, 6.99, 13.88], [8.96, 6.94, 15.85], [7.46, 4.35, 15.83], [5.98, 1.75, 15.81], [5.97, 6.97, 15.81], [4.47, 4.36, 15.74], [2.96, 1.74, 15.78], [11.98, 6.97, 15.8], [10.49, 4.34, 15.81], [8.98, 1.74, 15.85], [7.45, 6.08, 16.48], [5.96, 3.49, 16.45], [4.46, 0.87, 16.42], [4.46, 6.1, 16.42], [2.97, 3.48, 16.41], [1.47, 0.88, 16.45], [10.48, 6.08, 16.44], [8.97, 3.49, 16.47], [7.48, 0.87, 16.45], [4.46, 0.87, 18.3], [7.45, 6.07, 18.36], [5.96, 3.48, 18.35], [1.46, 0.87, 18.32], [4.46, 6.09, 18.31], [2.96, 3.48, 18.29], [7.48, 0.87, 18.33], [10.47, 6.08, 18.31], [8.96, 3.48, 18.36], [7.46, 7.82, 18.94], [5.94, 5.22, 19.01], [4.46, 2.6, 18.95], [4.46, 7.84, 18.95], [2.95, 5.22, 18.91], [1.45, 2.62, 18.94], [10.46, 7.83, 18.91], [8.98, 5.22, 19.0], [7.46, 2.59, 19.01], [4.55, 0.73, 11.82]]}, "run_times": ["search for forms and paths on the learned potential PET-MAD (145 atoms): 3,369 s on 16 vCPUs (AMD EPYC).", "r²SCAN relaxations of forms, paths and saddles in the DFT code, 14 runs (145 atoms): 9 to 222 s each on one H100.", "force constants on the learned potential PET-MAD, from which DFT's optimiser starts, 11 runs (145 atoms): 40 to 273 s each on 8 vCPUs (AMD EPYC, Intel Xeon).", "search for forms and paths on the learned potential PET-MAD, 15 runs (82 to 145 atoms): 2 to 1,763 s each on 8 vCPUs (AMD EPYC, Intel Xeon).", "r²SCAN single point, with a search for lower electronic states, in the DFT code, 21 runs (145 to 433 atoms): 30 to 69 s each on one H100.", "PBEsol stresses of the perfect crystal, for its lattice, in the DFT code (3 atoms): 20 s on 16 vCPUs (AMD EPYC).", "PBEsol single point, with a search for lower electronic states, in the DFT code, 7 runs (145 to 433 atoms): 18 to 35 s each on one H100.", "RPBE stresses of the perfect crystal, for its lattice, in the DFT code (3 atoms): 19 s on 16 vCPUs (AMD EPYC).", "RPBE single point, with a search for lower electronic states, in the DFT code, 7 runs (145 to 433 atoms): 18 to 32 s each on one H100.", "r²SCAN single point, with a search for lower electronic states, in the DFT code (144 atoms): 37 s on one H200.", "PBEsol single point, with a search for lower electronic states, in the DFT code (144 atoms): 16 s on one H200.", "RPBE single point, with a search for lower electronic states, in the DFT code (144 atoms): 18 s on one H200.", "r²SCAN relaxations of forms, paths and saddles in the DFT code, 3 runs (82 atoms): 178 to 256 s each on 8 vCPUs (AMD EPYC, AMD EPYC 9755).", "r²SCAN single point, with a search for lower electronic states, in the DFT code, 5 runs (81 to 82 atoms): 230 to 514 s each on 8 vCPUs (AMD EPYC, AMD EPYC 9755, Intel Xeon).", "PBEsol single point, with a search for lower electronic states, in the DFT code, 5 runs (81 to 82 atoms): 78 to 283 s each on 8 vCPUs (AMD EPYC, AMD EPYC 9755, Intel Xeon).", "RPBE single point, with a search for lower electronic states, in the DFT code, 5 runs (81 to 82 atoms): 99 to 194 s each on 8 vCPUs (AMD EPYC, AMD EPYC 9755).", "r²SCAN relaxation (82 atoms): 219 s on 8 vCPUs (Intel Xeon).", "rev-vdW-DF2 stresses of the perfect crystal, for its lattice, in the DFT code (3 atoms): 36 s on 16 vCPUs (Intel Xeon).", "rev-vdW-DF2 single point, with a search for lower electronic states, in the DFT code, 2 runs (81 to 82 atoms): 112 to 179 s each on 8 vCPUs (AMD EPYC, Intel Xeon).", "r²SCAN relaxation (433 atoms): 22 s on one H100.", "rev-vdW-DF2 single point, with a search for lower electronic states, in the DFT code, 2 runs (432 to 433 atoms): 22 to 34 s each on one H100."]}